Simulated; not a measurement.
{"series": "Adsorption of AlMe3 on amorphous Al₂O₃, beyond DFT", "what_changes": "how the surface is ended", "about": "These values are gathered from the members' own records, and the series may have further members that aren't given here. A pair of members is compared in the methods that have both. The methods disagree on it if two put it in opposite orders, each by more than any stated margin, and it's otherwise too close to tell if one is within that margin. Signs are counted likewise. A percentage is null where the mean size is within the margin. Agreement between methods doesn't show that they're right.", "quantities": [{"quantity": "adsorption energy, in eV", "methods_and_checks": ["Plane-wave PAW DFT, with one adsorbate in a periodic slab's cell. A learned potential proposed the poses, r²SCAN+rVV10 relaxed the best, and the other functionals took its lowest structure, which they relaxed again on metals and left as it was elsewhere, so another form may be lower in them. Each value is for the lowest structure found in which the adsorbate stays whole, counted from the clean slab and the free adsorbate, and is negative for binding. A member that reacted in every start, or in effect in its lowest structure, is missing. Reactions weren't searched for and no barrier was calculated, so a member with no remark on a lower product may be only metastable too. Members can also differ in their cell, as each one's coverage shows, and unlike surfaces in their slab's thickness and in how fully they're ended. The methods beyond DFT are single points on r²SCAN+rVV10's structures. The RPA takes the whole slab and PBEsol's orbitals, and rSE adds renormalised single excitations. A CCSD(T)-corrected value is RPA+rSE's on the slab, or failing that r²SCAN+rVV10's, plus CCSD(T)'s difference from it on a capped cluster."], "members": [{"member": "amorphous Al₂O₃ with 7.2 F per nm²", "note": "0.9 per nm²; Al bonded to the surface's F at 1.81 Å, with 1 Al–C bond much stretched, with 1 Al–O and 1 Al–F bonds of the slab opened; counted from a metastable form of the clean slab; counted from the monomer, though its vapour can be largely dimers; the search also met a lower product of a reaction, at -2.04 eV in r²SCAN+rVV10; in r²SCAN+rVV10 its class is unchecked against measurements; its own record has a doubt; in RPA+rSE its class is unchecked against measurements", "RPA+rSE": -1.33, "RPA": -1.22, "r²SCAN+rVV10": -1.47, "rev-vdW-DF2": -1.33, "RPBE-D3": -1.32, "HSE06-D3": -1.47, "ωB97M-V": -1.44}, {"member": "amorphous Al₂O₃ with 7.2 OH per nm²", "note": "0.9 per nm²; Al bonded to the surface's O at 1.90 Å, with 1 O–H bond of the slab opened; counted from a metastable form of the clean slab; counted from the monomer, though its vapour can be largely dimers; the search also met a lower product of a reaction, at -1.95 eV in r²SCAN+rVV10; in r²SCAN+rVV10 its class is unchecked against measurements; in RPA+rSE its class is unchecked against measurements", "RPA+rSE": -1.8, "RPA": -1.61, "r²SCAN+rVV10": -1.9, "rev-vdW-DF2": -1.6, "RPBE-D3": -1.59, "HSE06-D3": -1.93, "ωB97M-V": -1.89}], "agreement": {"margin": 0.05, "all methods": {"on_each_member's_sign": {"agree": 2, "disagree": 0}, "on_each_pair's_order": {"agree": 1, "disagree": 0}}, "RPA against RPA+rSE": {"on_each_member's_sign": {"agree": 2, "disagree": 0}, "on_each_pair's_order": {"agree": 1, "disagree": 0}, "mean_difference": 0.15, "mean_absolute_difference_as_percent_of_the_mean_size": 9.6, "mean_absolute_difference_in_changes_between_members_as_percent_of_their_mean_size": 17.0}, "r²SCAN+rVV10 against RPA+rSE": {"on_each_member's_sign": {"agree": 2, "disagree": 0}, "on_each_pair's_order": {"agree": 1, "disagree": 0}, "mean_difference": -0.12, "mean_absolute_difference_as_percent_of_the_mean_size": 7.7, "mean_absolute_difference_in_changes_between_members_as_percent_of_their_mean_size": 8.5}, "rev-vdW-DF2 against RPA+rSE": {"on_each_member's_sign": {"agree": 2, "disagree": 0}, "on_each_pair's_order": {"agree": 1, "disagree": 0}, "mean_difference": 0.1, "mean_absolute_difference_as_percent_of_the_mean_size": 6.4, "mean_absolute_difference_in_changes_between_members_as_percent_of_their_mean_size": 42.6}, "RPBE-D3 against RPA+rSE": {"on_each_member's_sign": {"agree": 2, "disagree": 0}, "on_each_pair's_order": {"agree": 1, "disagree": 0}, "mean_difference": 0.11, "mean_absolute_difference_as_percent_of_the_mean_size": 7.0, "mean_absolute_difference_in_changes_between_members_as_percent_of_their_mean_size": 42.6}, "HSE06-D3 against RPA+rSE": {"on_each_member's_sign": {"agree": 2, "disagree": 0}, "on_each_pair's_order": {"agree": 1, "disagree": 0}, "mean_difference": -0.135, "mean_absolute_difference_as_percent_of_the_mean_size": 8.6, "mean_absolute_difference_in_changes_between_members_as_percent_of_their_mean_size": 2.1}, "ωB97M-V against RPA+rSE": {"on_each_member's_sign": {"agree": 2, "disagree": 0}, "on_each_pair's_order": {"agree": 1, "disagree": 0}, "mean_difference": -0.1, "mean_absolute_difference_as_percent_of_the_mean_size": 6.4, "mean_absolute_difference_in_changes_between_members_as_percent_of_their_mean_size": 4.3}}}]}